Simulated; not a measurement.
{"material": "P6₃/mmc Cd(10-11) on F-43m CdSe(110)", "family": "metals on semiconductors and insulators", "design": {"substrate": "CdSe F-43m", "film": "Cd", "fit": 1}, "method": "One abrupt interface between two stoichiometric slabs in vacuum, at 0 K, with the film strained to the substrate. Indices are on the axes of each space group's standard setting. Each crystal was relaxed beforehand in r²SCAN+rVV10 in VASP. The learned potential PET-MAD ranked its faces and endings, and with D3 chose the arrangement, and but for magnetic metals and some other magnets set the film's thinning and inner displacements and each slab's far face, which DFT holds as they are. r²SCAN+rVV10 in our DFT code (PAW, 480 eV, dipole correction) relaxed up to 6 Å on each side of the interface, and the same atoms of each slab alone, for up to three pairs of endings. The values are those of the pair whose joined cell has the lowest energy in that DFT, once their unlike far faces are allowed for. The joined cells have the same atoms, and what one far face costs more than another is taken from single points of the same method, on slabs as wide as one repeat of the ending, which have those far faces, as the potential relaxed them, under the same top. Band edges are those of the unstrained bulk crystals in HSE06, plus any spin–orbit shift, lined up by the atoms' potentials in each slab's middle, and followed to the interface along any field there. The spin–orbit shifts of CdSe are from r²SCAN in VASP.", "check_against_measurements": {"summary": "The barriers were compared with published measurements on 249 pairs, whatever face was measured and with a pair's two barriers related by its measured gap, and were 0.45 eV off for electrons and 0.53 for holes (root mean square), with the largest misses on wide gaps. Their differences between two substrates under one metal beat predicting none, though for electrons only narrowly without the gaps of over 5 eV, but those between two metals on one substrate didn't: they were 0.44 eV off against 0.38, though 70% of those measured at 0.2 eV or more had the right sign. The works were compared with those of 62 pairs, mostly from liquid drops on ceramics or glass and then raised by 28% (the median by which the solid metals' calculated surface energies exceed their liquids' measured surface tensions), and were 0.76 J/m² too high on average, most of all on nitrides, SiC and diamond, and their differences were worse than predicting none (1.04 against 0.54 J/m²). The dipole is unchecked. Where two metals' barriers were calculated to differ by 0.65 eV or more, the measured difference was typically a third of that, so a ranking of metals is the calculation's, and may not hold in real contacts. The 25 electron barriers that were calculated at 0.6 eV or less, with 1.5 eV or more for holes, were 0.5 eV too low on average. About a fifth of the library was added after this comparison: most of its magnets, ordered alloys and semimetals, every crystal of over 24 atoms, and those with Pr, Nd or a noble gas. Eleven electron barriers with those metals, seven of them Cr's, were then 0.77 eV off, or 0.43 without Cr on BN, which was 2.2 eV too low. Three more were stopped unfinished.", "properties": {"electron barrier": {"bar": "missed, with an error in a change of substrate of 0.63 eV, against a bar of 0.40 and 1.31 for predicting no change", "least_change_taken_as_resolved": "0.65 eV"}, "hole barrier": {"bar": "missed, with an error in a change of substrate of 0.80 eV, against a bar of 0.40 and 1.71 for predicting no change", "least_change_taken_as_resolved": "0.8 eV"}}, "failed": {"a barrier's change between two metals on one substrate": "an error of 0.44 eV, against a bar of 0.40 and 0.38 for predicting no change", "work of separation": "an error in a change of 1.04 J/m², against a bar of 0.45 and 0.54 for predicting no change"}}, "known_limit": "Against measurements of liquid metals on crystals with a gap, this method's works of separation did worse than predicting no change. They are those of ideal, clean faces, and can be many times the measured ones, above all on diamond, SiC and nitrides. Our DFT code often warns that a k-mesh, which is shifted off Γ, lacks the crystal's symmetry. For 107 bulk crystals with that warning, the HSE06 gaps were within 0.1 eV of VASP's. Its effect on the slabs is untested.", "warnings": ["Nothing tests how far the two crystals would react in time, or whether this interface could be grown. Other faces, endings or oxygen contents can give very different values."], "caution": "Some of these results are doubtful; see the notes after them.", "substrate": {"formula": "CdSe", "space_group": "F-43m", "lattice_lengths_A": [6.111, 6.111, 6.111], "face": "(110)", "cells_in_the_ending": 1, "outer_planes_before_relaxing": "CdSe, CdSe at 2.2 Å", "on_the_relaxed_bare_face": "each element's outermost atom lies at a depth of 0.0 Å for Se and 0.7 Å for Cd", "hse06_gap_eV": 1.39, "r2scan_rvv10_gap_without_spin_orbit_coupling_eV": 1.01, "spin_orbit_coupling_included": true, "bare_ionisation_energy_eV": 6.18, "bare_electron_affinity_eV": 4.79}, "film": {"formula": "Cd", "space_group": "P6_3/mmc", "lattice_lengths_A": [2.981, 2.981, 5.549], "face": "(10-11)", "cells_in_the_ending": 1, "outer_planes_before_relaxing": "Cd, Cd at 2.0 Å, Cd at 2.3 Å", "note": "The lattice lengths are the unstrained crystal's, and the bare levels the strained film's.", "bare_work_function_eV": 3.96}, "fit": "3 cells of Cd(10-11) on 2 of CdSe(110), with [1-10-1] along [1-1-2], in 52.8 Å² and 74 atoms; the film is strained by −0.1% and −3.4% in the plane and +2.8% along its normal", "values": {"electron_barrier_eV": 0.06, "hole_barrier_eV": 1.33, "work_of_separation_J_per_m2": 0.78, "shortest_distance_across_A": 2.72, "interface_dipole_eV": -0.89}, "standard_errors": {"electron_barrier_eV": 0.2, "hole_barrier_eV": 0.2, "interface_dipole_eV": 0.2}, "definitions": {"electron_barrier_eV": "The substrate's conduction edge less the Fermi level.", "hole_barrier_eV": "The Fermi level less the substrate's valence edge.", "work_of_separation_J_per_m2": "The energy to part the interface into two relaxed slabs, with the film still strained.", "shortest_distance_across_A": "The shortest distance between an atom of the substrate and one of the film.", "interface_dipole_eV": "How far joining raises the film's levels against the substrate's, from where a common vacuum level puts them.", "standard_errors": "Rough allowances for tied endings, a field in a slab, charge in r²SCAN's bands or a semimetal's gap on the k-mesh. They aren't statistical, and leave out the method's own error."}, "search": ["the learned potential PET-MAD, with D3's dispersion, relaxed 32 placings of 2 pairs of endings, and has a work of separation of 0.80 J/m² for this one", "CdSe ends, before relaxing and in one cell of its face, in CdSe, CdSe at 2.2 Å", "Cd ends, before relaxing and in one cell of its face, in Cd, Cd at 2.0 Å, Cd at 2.3 Å"], "other_endings": ["in the same DFT with Cd ending in Cd, Cd at 0.4 Å, Cd at 2.3 Å, Cd at 2.7 Å, which ranks 0.07 J/m² behind: electron barrier −0.03 eV, hole barrier 1.42 eV, dipole −0.66 eV and work of separation 0.72 J/m², with a bare work function of 4.10 eV for Cd and Cd–Se nearest across (its joined cell's furthest atom, of Cd, moved 0.75 Å; less sure, for charge in r²SCAN's own bands and a negative barrier)"], "bonding": "shortest distance across 2.72 Å (Cd–Se, the film's atom first); contacts within 1.17 times their covalent radii and 0.7 Å of both atoms' shortest: Cd–Se 5.7 per nm² at 2.72–3.01 Å, Cd–Cd 7.6 per nm² at 2.95–3.16 Å", "structure": {"cell_A": [[4.321, 6.111, 0.0], [-4.321, 6.111, 0.0], [0.0, 0.0, 48.0]], "symbols": "Cd Se Cd Se Cd Se Cd Se Cd Se Cd Se Cd Se Cd Se Cd Se Cd Se Cd Se Cd Se Cd Se Cd Se Cd Se Cd Se Cd Se Cd Se Cd Se Cd Se Cd Se Cd Se Cd Cd Cd Cd Cd Cd Cd Cd Cd Cd Cd Cd Cd Cd Cd Cd Cd Cd Cd Cd Cd Cd Cd Cd Cd Cd Cd Cd Cd Cd", "substrate_atoms": 44, "positions_from_the_learned_potential_A": [[0.0, 0.48, 7.43], [-2.15, 7.8, 6.7], [2.17, 3.07, 8.92], [0.0, 4.6, 9.09], [0.01, 0.04, 11.25], [-2.16, 7.68, 11.16], [-2.16, 9.17, 13.36], [-0.0, 4.58, 13.36], [0.0, 0.0, 15.52], [-2.16, 7.64, 15.52], [2.16, 3.06, 17.68], [-0.0, 4.58, 17.68], [-0.0, 0.0, 19.84], [-2.16, 7.64, 19.84], [-2.16, 9.17, 22.0], [0.0, 4.58, 22.0], [-0.01, 12.21, 24.16], [-2.15, 7.6, 24.12], [-2.15, 9.13, 26.23], [0.04, 4.6, 26.37], [-0.04, 12.09, 28.68], [-2.16, 7.54, 28.36], [0.0, 6.59, 7.43], [2.17, 7.8, 6.7], [-2.16, 3.07, 8.92], [0.0, 10.71, 9.09], [0.01, 6.15, 11.25], [2.16, 7.68, 11.16], [2.16, 9.17, 13.36], [0.0, 10.69, 13.36], [0.0, 6.11, 15.52], [2.16, 7.64, 15.52], [-2.16, 3.06, 17.68], [0.0, 10.69, 17.68], [-0.0, 6.11, 19.84], [2.16, 7.64, 19.84], [2.16, 9.17, 22.0], [0.0, 10.69, 22.0], [0.02, 6.09, 24.16], [2.16, 7.64, 24.15], [-2.16, 3.11, 26.25], [-0.03, 10.72, 26.37], [0.05, 6.0, 28.67], [2.17, 7.74, 28.47], [2.23, 7.06, 41.3], [-0.66, 11.06, 39.7], [-2.1, 8.49, 39.06], [2.22, 6.41, 37.23], [-0.67, 9.72, 36.68], [-0.66, 1.32, 34.86], [2.22, 4.55, 34.09], [-0.67, 8.29, 32.37], [3.65, 5.75, 31.66], [2.22, 3.54, 30.07], [-3.53, 7.06, 41.3], [-2.1, 4.95, 39.7], [0.78, 8.49, 39.06], [-3.55, 6.41, 37.23], [-2.11, 3.61, 36.68], [-2.11, 7.46, 34.84], [0.77, 10.74, 34.16], [2.21, 8.44, 32.49], [-2.09, 5.74, 31.52], [0.76, 9.59, 30.16], [-0.65, 7.06, 41.3], [0.78, 4.95, 39.7], [-0.66, 2.38, 39.06], [-0.66, 6.41, 37.23], [0.77, 3.61, 36.68], [0.77, 7.42, 34.86], [-0.66, 4.62, 34.13], [0.78, 2.16, 32.36], [0.8, 5.76, 31.64], [-0.65, 3.49, 30.17]], "relaxed_positions_A": [[0.0, 0.48, 7.43], [-2.15, 7.8, 6.7], [2.17, 3.07, 8.92], [0.0, 4.6, 9.09], [0.01, 0.04, 11.25], [-2.16, 7.68, 11.16], [-2.16, 9.17, 13.36], [0.0, 4.58, 13.36], [0.0, 0.0, 15.52], [-2.16, 7.64, 15.52], [2.16, 3.06, 17.68], [0.0, 4.58, 17.68], [0.0, 0.0, 19.84], [-2.16, 7.64, 19.84], [-2.16, 9.17, 22.0], [0.0, 4.58, 22.0], [-0.01, 12.2, 24.16], [-2.16, 7.59, 24.11], [-2.16, 9.09, 26.26], [0.03, 4.56, 26.31], [-0.07, 12.06, 28.62], [-2.15, 7.5, 28.38], [0.0, 6.59, 7.43], [2.17, 7.8, 6.7], [-2.16, 3.07, 8.92], [0.0, 10.71, 9.09], [0.01, 6.15, 11.25], [2.16, 7.68, 11.16], [2.16, 9.17, 13.36], [0.0, 10.69, 13.36], [0.0, 6.11, 15.52], [2.16, 7.64, 15.52], [-2.16, 3.06, 17.68], [0.0, 10.69, 17.68], [0.0, 6.11, 19.84], [2.16, 7.64, 19.84], [2.16, 9.17, 22.0], [0.0, 10.69, 22.0], [0.01, 6.09, 24.17], [2.16, 7.63, 24.14], [-2.16, 3.05, 26.27], [-0.02, 10.68, 26.32], [0.08, 5.96, 28.6], [2.16, 7.71, 28.5], [2.23, 6.92, 41.36], [-0.66, 10.93, 39.76], [-2.1, 8.36, 39.11], [2.22, 6.28, 37.29], [-0.67, 9.59, 36.74], [-0.67, 1.3, 34.93], [2.22, 4.52, 34.14], [-0.67, 8.38, 32.41], [3.64, 5.76, 31.69], [2.21, 3.54, 30.05], [-3.53, 6.92, 41.36], [-2.1, 4.82, 39.76], [0.78, 8.36, 39.11], [-3.54, 6.28, 37.29], [-2.11, 3.48, 36.74], [-2.1, 7.43, 34.9], [0.78, 10.75, 34.16], [2.22, 8.44, 32.49], [-2.11, 5.83, 31.55], [0.79, 9.69, 30.19], [-0.65, 6.92, 41.36], [0.78, 4.82, 39.76], [-0.66, 2.25, 39.11], [-0.66, 6.28, 37.29], [0.77, 3.48, 36.74], [0.78, 7.41, 34.92], [-0.67, 4.63, 34.15], [0.78, 2.25, 32.41], [0.8, 5.78, 31.68], [-0.68, 3.59, 30.2]], "largest_force_eV_per_A": 0.034}, "notes_on_the_results": {"warnings": ["The Fermi level has reached r²SCAN's own conduction band, whose carriers hold it back, so the barriers are less sure. The edges are read just behind the relaxed atoms.", "The comparison with measurements ranked the pairs of endings by their works of separation less the learned potential's costs of cutting their faces, and wasn't repeated with this ranking."]}, "run_times": ["structure search with the learned potential PET-MAD and D3 (74 atoms): 133 s on 16 vCPUs (AMD EPYC).", "r²SCAN+rVV10 potentials and edges of a bulk crystal in our DFT code (2 atoms): 6 s on 16 vCPUs (Intel Xeon).", "HSE06 band edges of a bulk crystal in our DFT code (2 atoms): 11 s on 16 vCPUs (Intel Xeon).", "r²SCAN+rVV10 relaxation of a slab in our DFT code, 5 runs (30 to 74 atoms): 21 to 213 s each on 16 vCPUs (AMD EPYC, Intel Xeon).", "r²SCAN+rVV10 single point of a slab in our DFT code, 5 runs (30 to 74 atoms): 48 to 704 s each on 16 vCPUs (AMD EPYC).", "r²SCAN+rVV10 single points of two or three slabs that differ in their far faces, for the ranking, in our DFT code (10 to 12 atoms): 39 s on 16 vCPUs (Intel Xeon).", "HSE06 band edges of CdSe, at listed points and over the zone, in our DFT code (2 atoms): 10 s on 16 vCPUs (AMD EPYC)."]}